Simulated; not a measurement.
{"subject": "Diffusion of Ge as an interstitial, or on a site beside an interstitial Si atom, at charge 0, along the Σ7 (321)[-111] symmetric tilt boundary of Si (diamond)", "series": ["Interstitials diffusing along the Σ7 (321)[-111] symmetric tilt boundary of Si (diamond), in which the moving element or its charge changes", "Diffusion of Ge as an interstitial, or on a site beside an interstitial Si atom, at charge 0, along grain boundaries of Si (diamond), in which the boundary changes"], "method": "Plane-wave PAW r²SCAN, at a cutoff of 360 eV, with no spin–orbit coupling, zero-point energy, tunnelling or entropy. The periodic cell has 252 sites and one defect, 12.2 Å from its images. Its size is fixed, as are the atoms at its second boundary, 15.3 Å away. The perfect crystal's cell has 216 sites, and meshes that are about as dense. A learned potential proposed the defect's forms and the hops between them, some of several atoms at once, within about 4.5 Å of the boundary. An optimiser of ours then relaxed on r²SCAN's forces the forms that might be lowest, and the forms and saddles of the lowest routes, aiming at 0.03 eV/Å, on 3 k-points and with a Gaussian smearing of 0.01 eV. Those runs had no spin. Each relaxed hop was traced from end to end, in steps that move no atom by more than about 0.7 Å, so a short one may have no points but its ends and its top. No frequencies were calculated. Each energy is a single point on 3 k-points, with a search for lower electronic states, extrapolated from a smearing of 0.01 eV. In the hybrids that search is the program's lighter one. The other methods are such single points on r²SCAN's deciding structures, on 3 k-points, scaled to their own volume of Si: HSE06 (300 eV, lengths × 0.999), DD-PBE0 (300 eV, lengths × 1.0024) and PBEsol (300 eV, lengths × 0.9978). Lengths, charges and moments are r²SCAN's. DD-PBE0 is a dielectric-dependent hybrid, whose share of exact exchange, 0.085, is one over r²SCAN's electronic permittivity of the host. Levels are means over the k-points, counted from the perfect crystal's valence edge. One with little share near the defect is the host's. A route is a chain of hops that carries Ge on without end, at least partly along the named direction, and its migration barrier is its highest point over that defect's lowest form. A guest and its vacancy or extra atom travel together, within about half the cell's width, so routes on which they part are left out. Each migration barrier counts from the lowest state in its own cell, so where the boundary binds the mover it can have a higher one than the crystal and still carry more.", "known_errors": "In random cases with a gap, a second search, twice as hard and on another potential, changed the easiest direction's value by 0.14 eV on average (10% of the mean value), and by over 0.1 eV in 2 of 12, and the other direction's by 0.05 eV on average (3% of the mean value), and by over 0.1 eV in 1 of 10. In tests, mostly of metals' grain boundaries, a new search in a cell of about twice the area changed the easiest direction's value by 0.15 eV on average (8% of the mean value), and by over 0.1 eV in 7 of 12, and the other direction's by 0.13 eV on average (6% of the mean value), and by over 0.1 eV in 3 of 11. One ordered boundary or interface at 0 K isn't a real one, which is more disordered and has many routes.", "lab_check": "Too few measurements could be compared to pass or fail our migration barriers in semiconductors. The mean error of r²SCAN was 1.39 eV for 5 activation energies of guests in polycrystalline Si, two of them of one guest (51% of their size, with 4 of ours too low). A dopant's measured one includes the cost of forming the defect that carries it, which a migration barrier doesn't. Counted instead from the dopant on its site, as we did only afterwards, As's two values are 30 and 33% too low.", "clean_boundary": {"method": "r²SCAN", "crystal": "diamond", "sigma": 7, "disorientation_deg": 38.21, "energy_J_m2": 0.729, "excess_volume_A": 0.06, "work_of_separation_J_m2": 2.62, "roomiest_hole_radius_A": 2.76, "roomiest_hole_radius_in_the_bulk_A": 2.36, "repeat_in_coincidence_cells": 1, "found_by": "A search of 673 trials on interatomic potentials, ranked by the learned PET-MAD, varied the grains' slide, the boundary's number of atoms and its repeat, at the crystal's composition. r²SCAN relaxed the lowest candidates, and this is the lowest of those that ended soundly, or the simplest that ties with it."}, "gap_of_the_perfect_crystal_eV": {"r²SCAN": 0.77, "HSE06": 1.13, "DD-PBE0": 0.99, "PBEsol": 0.47}, "in_the_perfect_crystal": [{"defect": "Ge as an interstitial, or on a site beside an interstitial Si atom", "searched": {"PET-MAD": {"starts": 104, "forms": 11, "paths": 449}, "r²SCAN": {"forms": 17, "paths": 18, "further_tops_looked_at": 22}}, "forms": [{"form": "A", "Ge": {"neighbours_A": {"Si": [2.39, 2.39, 2.39, 2.41]}, "next_atom_beyond_those_A": 3.82, "Voronoi_volume_A3": 20.9, "from_the_nearest_Si_site_A": 0.06, "Bader_charge_e": -0.39}, "Si_atom_farthest_off_a_site": {"neighbours_A": {"Si": [2.36, 2.37, 2.38, 2.38, 2.38, 2.38]}, "next_atom_beyond_those_A": 3.29, "Voronoi_volume_A3": 15.9, "from_the_nearest_Si_site_A": 2.22}, "Ge_to_that_A": 4.51, "host_atoms_well_off_their_sites": 1, "levels": {"r²SCAN": {"highest_filled": {"eV": 0.24, "share_near_the_defect": 0.49}, "lowest_empty": {"eV": 0.96, "share_near_the_defect": 0.08}}, "HSE06": {"highest_filled": {"eV": 0.39, "share_near_the_defect": 0.51}, "lowest_empty": {"eV": 1.33, "share_near_the_defect": 0.07}}}, "over_the_lowest_form_eV": {"r²SCAN": 0.0}}, {"form": "B", "Ge": {"neighbours_A": {"Si": [2.37, 2.46, 2.55, 2.55, 2.86, 2.88, 2.88]}, "next_atom_beyond_those_A": 3.31, "Voronoi_volume_A3": 18.9, "from_the_nearest_Si_site_A": 1.44, "Bader_charge_e": -0.18}, "host_atoms_well_off_their_sites": 1, "levels": {"r²SCAN": {"highest_filled": {"eV": -0.02, "share_near_the_defect": 0.36}, "lowest_empty": {"eV": 0.78, "share_near_the_defect": 0.32}}, "HSE06": {"highest_filled": {"eV": 0.06, "share_near_the_defect": 0.39}, "lowest_empty": {"eV": 1.15, "share_near_the_defect": 0.3}}}, "over_the_lowest_form_eV": {"r²SCAN": 0.01}}, {"form": "C", "Ge": {"neighbours_A": {"Si": [2.38, 2.38, 2.38, 2.4]}, "next_atom_beyond_those_A": 3.63, "Voronoi_volume_A3": 20.8, "from_the_nearest_Si_site_A": 0.06, "Bader_charge_e": -0.38}, "Si_atom_farthest_off_a_site": {"neighbours_A": {"Si": [2.37, 2.37, 2.37, 2.38, 2.38, 2.38]}, "next_atom_beyond_those_A": 3.44, "Voronoi_volume_A3": 16.1, "from_the_nearest_Si_site_A": 2.24}, "Ge_to_that_A": 3.63, "host_atoms_well_off_their_sites": 1, "levels": {"r²SCAN": {"highest_filled": {"eV": 0.16, "share_near_the_defect": 0.46}, "lowest_empty": {"eV": 0.96, "share_near_the_defect": 0.08}}}, "over_the_lowest_form_eV": {"r²SCAN": 0.03}}, {"form": "D", "Ge": {"neighbours_A": {"Si": [2.39, 2.39, 2.39, 2.39]}, "next_atom_beyond_those_A": 3.49, "Voronoi_volume_A3": 20.7, "from_the_nearest_Si_site_A": 0.03, "Bader_charge_e": -0.38}, "Si_atom_farthest_off_a_site": {"neighbours_A": {"Si": [2.32, 2.39, 2.48, 2.48, 2.88, 2.89, 2.9]}, "next_atom_beyond_those_A": 3.37, "Voronoi_volume_A3": 18.3, "from_the_nearest_Si_site_A": 1.39}, "Ge_to_that_A": 3.49, "host_atoms_well_off_their_sites": 2, "levels": {"r²SCAN": {"highest_filled": {"eV": -0.02, "share_near_the_defect": 0.38}, "lowest_empty": {"eV": 0.76, "share_near_the_defect": 0.34}}}, "over_the_lowest_form_eV": {"r²SCAN": 0.07}}], "main_hops": [{"hop": 1, "between_forms": ["A", "C"], "atoms_that_move_A": [["Si", 1.76]], "Si_at_the_top": {"neighbours_A": {"Si": [2.4, 2.4, 2.51, 2.54, 2.57, 2.74, 2.74, 2.78, 2.79, 2.99]}, "next_atom_beyond_those_A": 4.32, "Voronoi_volume_A3": 15.6, "Bader_charge_e": 0.11, "moment_muB": 0.14}, "levels": {"r²SCAN": {"highest_filled": {"eV": 0.92, "share_near_the_defect": 0.17}, "lowest_empty": {"eV": 0.95, "share_near_the_defect": 0.18}, "cell_moment_muB": 0.97}}, "top_over_its_two_ends_eV": {"r²SCAN": [0.38, 0.35]}, "top_over_the_lowest_form_eV": {"r²SCAN": 0.38}}, {"hop": 2, "between_forms": ["C", "B"], "atoms_that_move_A": [["Si", 3.02], ["Ge", 1.42]], "Ge_at_the_top": {"neighbours_A": {"Si": [2.39, 2.4, 2.46, 2.47, 2.82]}, "next_atom_beyond_those_A": 3.82, "Voronoi_volume_A3": 20.6, "Bader_charge_e": -0.35, "moment_muB": -0.02}, "levels": {"r²SCAN": {"highest_filled": {"eV": 0.94, "share_near_the_defect": 0.23}, "lowest_empty": {"eV": 0.98, "share_near_the_defect": 0.26}, "cell_moment_muB": -1.0}, "HSE06": {"highest_filled": {"eV": 1.29, "share_near_the_defect": 0.2}, "lowest_empty": {"eV": 1.35, "share_near_the_defect": 0.25}, "cell_moment_muB": 1.0}}, "top_over_its_two_ends_eV": {"r²SCAN": [0.37, 0.4]}, "top_over_the_lowest_form_eV": {"r²SCAN": 0.41}}, {"hop": 3, "between_forms": ["B", "B"], "atoms_that_move_A": [["Ge", 1.33], ["Si", 1.3], ["Si", 1.3]], "Ge_at_the_top": {"neighbours_A": {"Si": [2.31, 2.36, 2.47, 2.54, 2.58, 2.72]}, "next_atom_beyond_those_A": 3.02, "Voronoi_volume_A3": 17.0}, "levels": {"r²SCAN": {"highest_filled": {"eV": 0.41, "share_near_the_defect": 0.62}, "lowest_empty": {"eV": 0.86, "share_near_the_defect": 0.33}}, "HSE06": {"highest_filled": {"eV": 0.56, "share_near_the_defect": 0.65}, "lowest_empty": {"eV": 1.23, "share_near_the_defect": 0.31}}}, "top_over_its_two_ends_eV": {"r²SCAN": [0.45, 0.45]}, "top_over_the_lowest_form_eV": {"r²SCAN": 0.46}}], "lowest_route_in_any_direction": {"hops_in_a_repeat": 9, "repeat_A": 3.85, "highest_hop": 3, "migration_barrier_eV": {"r²SCAN": 0.46, "HSE06": 0.68, "DD-PBE0": 0.55, "PBEsol": 0.51}}}], "at_the_boundary": [{"defect": "Ge as an interstitial, or on a site beside an interstitial Si atom", "searched": {"PET-MAD": {"starts": 326, "forms": 121, "paths": 269}, "r²SCAN": {"forms": 20, "paths": 6, "further_tops_looked_at": 8}}, "forms": [{"form": "A", "Ge": {"height_A": 0.04, "neighbours_A": {"Si": [2.34, 2.35]}, "next_atom_beyond_those_A": 2.78, "Voronoi_volume_A3": 23.7, "from_the_nearest_Si_site_A": 1.89}, "levels": {"r²SCAN": {"highest_filled": {"eV": -0.07, "share_near_the_defect": 0.3}, "lowest_empty": {"eV": 0.55, "share_near_the_defect": 0.44}}, "HSE06": {"highest_filled": {"eV": -0.02, "share_near_the_defect": 0.32}, "lowest_empty": {"eV": 0.93, "share_near_the_defect": 0.43}}}, "over_the_lowest_form_eV": {"r²SCAN": 0.0}}, {"form": "B", "Ge": {"height_A": 0.04, "neighbours_A": {"Si": [2.4, 2.45]}, "next_atom_beyond_those_A": 2.7, "Voronoi_volume_A3": 19.0, "from_the_nearest_Si_site_A": 2.31}, "levels": {"r²SCAN": {"highest_filled": {"eV": 0.4, "share_near_the_defect": 0.43}, "lowest_empty": {"eV": 0.79, "share_near_the_defect": 0.37}}}, "over_the_lowest_form_eV": {"r²SCAN": 1.42}}], "main_hops": [{"hop": 1, "between_forms": ["A", "B"], "atoms_that_move_A": [["Ge", 4.08]], "Ge_at_the_top": {"height_A": 0.03, "neighbours_A": {"Si": [2.44, 2.48, 2.53, 2.63, 2.7, 2.71, 2.85]}, "next_atom_beyond_those_A": 3.24, "Voronoi_volume_A3": 19.5, "moment_muB": -0.03}, "levels": {"r²SCAN": {"highest_filled": {"eV": 0.44, "share_near_the_defect": 0.54}, "lowest_empty": {"eV": 0.69, "share_near_the_defect": 0.5}}, "HSE06": {"highest_filled": {"eV": 0.6, "share_near_the_defect": 0.56}, "lowest_empty": {"eV": 1.05, "share_near_the_defect": 0.51}}}, "top_over_its_two_ends_eV": {"r²SCAN": [1.93, 0.51]}, "top_over_the_lowest_form_eV": {"r²SCAN": 1.93}}], "lowest_route_along_[-111]": {"hops_in_a_repeat": 2, "repeat_A": {"[-111]": 3.14, "[1-45]": 5.88}, "highest_hop": 1, "migration_barrier_eV": {"r²SCAN": 1.93, "HSE06": 2.05, "DD-PBE0": 1.82, "PBEsol": 1.5}}, "lowest_route_along_[1-45]": {"hops_in_a_repeat": 2, "repeat_A": {"[-111]": 3.14, "[1-45]": 5.88}, "highest_hop": 1, "migration_barrier_eV": {"r²SCAN": 1.93, "HSE06": 2.05, "DD-PBE0": 1.82, "PBEsol": 1.5}}}], "result": {"in the perfect crystal": {"migration_barrier_eV": {"r²SCAN": 0.46, "HSE06": 0.68, "DD-PBE0": 0.55, "PBEsol": 0.51}}, "along [-111]": {"migration_barrier_eV": {"r²SCAN": 1.93, "HSE06": 2.05, "DD-PBE0": 1.82, "PBEsol": 1.5}}, "along [1-45]": {"migration_barrier_eV": {"r²SCAN": 1.93, "HSE06": 2.05, "DD-PBE0": 1.82, "PBEsol": 1.5}}, "segregation_energy_eV_negative_if_bound": {"r²SCAN": -2.71, "HSE06": -2.69, "DD-PBE0": -2.47, "PBEsol": -2.08}, "easiest_top_over_the_lowest_state_in_the_perfect_crystal_eV": {"r²SCAN": -0.78, "HSE06": -0.65, "DD-PBE0": -0.65, "PBEsol": -0.58}, "easiest_direction_less_the_perfect_crystal_eV": {"r²SCAN": 1.48, "HSE06": 1.36, "DD-PBE0": 1.27, "PBEsol": 0.99}, "agreement": "The methods agree on the sign. In r²SCAN, HSE06, DD-PBE0 and PBEsol the migration barrier is higher along the boundary. They span 0.49 eV, or 33% of the largest.", "with_the_segregation_energy_counted": {"about": "That difference plus the segregation energy is the change in the activation energy of the flux that this defect carries, while it's dilute and in equilibrium with the perfect crystal. A strongly bound one soon fills its sites, and then gains less. Another defect may carry more.", "easiest_direction_less_the_perfect_crystal_eV": {"r²SCAN": -1.24, "HSE06": -1.33, "DD-PBE0": -1.2, "PBEsol": -1.09}, "agreement": "The methods agree on the sign. In r²SCAN, HSE06, DD-PBE0 and PBEsol that flux has a lower activation energy along the boundary. They span 0.24 eV, or 18% of the largest."}, "log10_rates": {"about": "The common logarithm of (kT/h) exp(−E/kT), per second, with that migration barrier as E. The prefactor is assumed, and entropies and correlation are left out, so it may be off by a few powers of ten. It's for a defect that is already there.", "at_400_C": {"easiest direction": {"r²SCAN": -1.3, "HSE06": -2.2, "DD-PBE0": -0.5, "PBEsol": 1.9, "spread": 4.1}, "perfect crystal": {"r²SCAN": 9.7, "HSE06": 8.1, "DD-PBE0": 9.0, "PBEsol": 9.3, "spread": 1.6}}, "at_1000_C": {"easiest direction": {"r²SCAN": 5.8, "HSE06": 5.3, "DD-PBE0": 6.2, "PBEsol": 7.5, "spread": 2.2}, "perfect crystal": {"r²SCAN": 11.6, "HSE06": 10.7, "DD-PBE0": 11.2, "PBEsol": 11.4, "spread": 0.9}}}}, "structures": {"of": "Ge as an interstitial, or on a site beside an interstitial Si atom, at the boundary, relaxed in r²SCAN", "cell_A": [[12.5729, -5.8805, 0.0], [3.1432, 11.7609, 0.0], [0.0, 0.0, 30.6674]], "boundary_at_z_A": 15.33, "symbols": "Si Si Si Si Si Si Si Si Si Si Si Si Si Si Si Si Si Si Si Si Si Si Si Si Si Si Si Si Si Si Si Si Si Si Si Si Si Si Si Si Si Si Si Si Si Si Si Si Si Si Si Si Si Si Si Si Si Si Si Si Si Si Si Si Si Si Si Si Si Si Si Si Si Si Si Si Si Si Si Si Si Si Si Si Si Si Si Si Si Si Si Si Si Si Si Si Si Si Si Si Si Si Si Si Si Si Si Si Si Si Si Si Si Si Si Si Si Si Si Si Si Si Si Si Si Si Si Si Si Si Si Si Si Si Si Si Si Si Si Si Si Si Si Si Si Si Si Si Si Si Si Si Si Si Si Si Si Si Si Si Si Si Si Si Si Si Si Si Si Si Si Si Si Si Si Si Si Si Si Si Si Si Si Si Si Si Si Si Si Si Si Si Si Si Si Si Si Si Si Si Si Si Si Si Si Si Si Si Si Si Si Si Si Si Si Si Si Si Si Si Si Si Si Si Si Si Si Si Si Si Si Si Si Si Si Si Si Si Si Si Si Si Si Si Si Si Si Si Si Si Si Si Ge", "lowest_form_A": [[3.54, 4.11, 0.16], [2.74, 6.13, 0.96], [0.42, 6.31, 1.09], [0.44, 2.55, 1.24], [-0.37, 8.4, 1.69], [2.58, 3.0, 29.02], [0.3, 2.9, 29.39], [0.38, 6.83, 29.52], [2.65, 7.54, 29.79], [2.7, 9.84, 30.5], [12.96, 4.11, 0.16], [12.17, 6.13, 0.96], [9.85, 6.31, 1.09], [9.87, 2.55, 1.24], [9.06, 8.4, 1.69], [12.01, 3.0, 29.02], [9.72, 2.9, 29.39], [9.81, 6.83, 29.52], [12.08, 7.54, 29.79], [12.13, 9.84, 30.5], [9.82, 9.99, 0.16], [9.02, 12.01, 0.96], [6.7, 12.19, 1.09], [6.73, 8.43, 1.24], [5.92, 14.28, 1.69], [8.86, 8.88, 29.02], [6.58, 8.78, 29.39], [6.67, 12.71, 29.52], [8.94, 13.42, 29.79], [8.99, 15.72, 30.5], [3.51, 10.38, 2.03], [-0.45, 4.5, 2.21], [-0.32, 0.8, 2.71], [3.65, 6.7, 2.98], [2.76, 8.79, 3.6], [0.42, 8.82, 3.81], [0.42, 4.99, 4.36], [2.79, 5.04, 4.42], [0.44, 1.22, 4.95], [-0.36, 7.08, 5.15], [3.58, 9.22, 5.76], [-0.35, 3.29, 5.79], [2.79, 11.33, 6.44], [3.58, 5.44, 6.58], [2.79, 7.56, 7.22], [0.43, 7.51, 7.31], [0.44, 3.71, 7.97], [2.8, 3.71, 7.96], [-2.71, 5.82, 8.71], [-0.35, 5.8, 8.73], [-0.35, 2.04, 9.41], [3.58, 7.97, 9.38], [3.59, 4.11, 10.12], [2.77, 10.08, 10.07], [2.8, 6.23, 10.73], [0.45, 6.2, 10.91], [-0.36, 8.32, 11.56], [0.43, 2.42, 11.6], [-0.39, 4.5, 12.34], [3.57, 10.49, 12.23], [3.64, 6.63, 12.84], [-0.32, 0.8, 13.15], [0.55, 8.73, 13.65], [2.84, 8.68, 13.51], [2.78, 4.93, 14.16], [0.51, 4.18, 14.46], [0.47, 1.85, 15.18], [-0.34, 7.64, 15.5], [0.42, 5.61, 16.29], [2.75, 5.51, 16.4], [2.62, 9.37, 17.08], [3.52, 3.4, 17.01], [-0.35, 1.38, 17.43], [3.59, 7.28, 17.63], [3.46, 11.07, 18.4], [-0.49, 5.08, 18.34], [0.39, 3.0, 18.98], [2.74, 2.96, 19.14], [2.72, 6.77, 19.77], [0.35, 6.73, 19.8], [2.7, 10.61, 20.56], [3.52, 4.68, 20.53], [-0.42, 2.55, 21.15], [3.5, 8.47, 21.2], [0.37, 0.5, 21.99], [-0.43, 6.31, 21.96], [0.37, 4.2, 22.63], [2.72, 4.24, 22.69], [2.72, 8.04, 23.36], [0.36, 8.01, 23.38], [5.86, 5.93, 24.08], [3.5, 5.95, 24.11], [3.51, 9.72, 24.79], [-0.42, 3.77, 24.8], [-0.42, 7.57, 25.55], [0.38, 1.71, 25.65], [0.35, 5.43, 26.25], [2.7, 5.52, 26.28], [3.51, 3.43, 26.93], [2.74, 9.3, 26.96], [3.56, 7.22, 27.69], [-0.41, 1.27, 27.85], [-0.45, 4.96, 28.42], [3.48, 10.91, 28.52], [12.94, 10.38, 2.04], [8.98, 4.5, 2.21], [9.12, 0.8, 2.73], [13.08, 6.7, 2.98], [12.19, 8.79, 3.61], [9.85, 8.82, 3.81], [9.85, 4.99, 4.36], [12.22, 5.05, 4.43], [9.87, 1.21, 4.99], [9.07, 7.08, 5.15], [13.01, 9.22, 5.78], [9.08, 3.3, 5.79], [12.22, 11.31, 6.5], [13.01, 5.46, 6.59], [12.22, 7.57, 7.27], [9.86, 7.51, 7.32], [9.87, 3.72, 7.97], [12.22, 3.75, 8.0], [6.73, 5.82, 8.71], [9.09, 5.81, 8.75], [9.08, 2.03, 9.4], [13.01, 7.99, 9.44], [13.0, 4.18, 10.17], [12.22, 10.06, 10.25], [12.25, 6.32, 10.89], [9.89, 6.23, 10.92], [9.1, 8.33, 11.58], [9.86, 2.44, 11.57], [9.06, 4.52, 12.33], [13.0, 10.48, 12.48], [13.04, 6.79, 13.08], [9.14, 0.86, 13.17], [9.99, 8.79, 13.69], [12.28, 8.85, 14.05], [12.24, 4.92, 14.19], [9.96, 4.22, 14.45], [9.91, 1.92, 15.17], [9.02, 7.67, 15.49], [9.83, 5.64, 16.27], [12.16, 5.47, 16.43], [12.15, 9.21, 16.57], [12.86, 3.36, 17.09], [9.08, 1.39, 17.38], [13.03, 7.26, 17.57], [12.9, 10.97, 18.07], [8.94, 5.07, 18.32], [9.79, 2.98, 18.99], [12.12, 2.95, 19.21], [12.16, 6.78, 19.73], [9.79, 6.72, 19.78], [12.15, 10.55, 20.34], [12.93, 4.7, 20.54], [8.99, 2.54, 21.15], [12.93, 8.47, 21.16], [9.79, 0.45, 21.86], [9.01, 6.31, 21.95], [9.79, 4.2, 22.63], [12.14, 4.26, 22.7], [12.15, 8.04, 23.34], [9.79, 8.01, 23.37], [15.29, 5.96, 24.16], [12.93, 5.96, 24.12], [12.94, 9.72, 24.78], [9.01, 3.77, 24.8], [9.01, 7.57, 25.55], [9.81, 1.69, 25.6], [9.77, 5.43, 26.25], [12.13, 5.53, 26.28], [12.94, 3.43, 26.93], [12.16, 9.31, 26.95], [12.98, 7.23, 27.69], [9.02, 1.27, 27.82], [8.98, 4.96, 28.43], [12.91, 10.91, 28.52], [9.8, 16.26, 2.04], [5.84, 10.37, 2.2], [5.97, 6.68, 2.73], [9.94, 12.58, 2.99], [9.05, 14.67, 3.61], [6.71, 14.7, 3.8], [6.71, 10.86, 4.35], [9.08, 10.93, 4.43], [6.73, 7.09, 4.99], [5.92, 12.94, 5.12], [9.87, 15.1, 5.77], [5.94, 9.17, 5.79], [9.08, 17.19, 6.5], [9.86, 11.33, 6.59], [9.08, 13.44, 7.25], [6.72, 13.36, 7.28], [6.73, 9.6, 7.98], [9.09, 9.63, 8.02], [3.59, 11.73, 8.62], [5.95, 11.68, 8.73], [5.94, 7.91, 9.41], [9.87, 13.86, 9.42], [9.87, 10.07, 10.2], [9.08, 15.93, 10.23], [9.12, 12.22, 10.9], [6.76, 12.1, 10.92], [5.95, 14.2, 11.58], [6.73, 8.32, 11.58], [5.9, 10.4, 12.3], [9.88, 16.36, 12.47], [9.93, 12.69, 13.08], [5.98, 6.72, 13.14], [6.88, 14.63, 13.68], [9.16, 14.74, 14.05], [9.04, 10.86, 14.16], [6.71, 10.13, 14.48], [6.7, 7.81, 15.16], [5.93, 13.53, 15.5], [6.73, 11.51, 16.33], [9.05, 11.34, 16.41], [9.0, 15.11, 16.57], [9.81, 9.24, 17.02], [5.92, 7.27, 17.4], [9.89, 13.15, 17.54], [9.75, 16.85, 18.08], [5.8, 10.96, 18.37], [6.68, 8.86, 18.98], [9.03, 8.83, 19.15], [9.03, 12.67, 19.72], [6.67, 12.62, 19.8], [9.0, 16.43, 20.35], [9.81, 10.57, 20.5], [5.86, 8.42, 21.14], [9.78, 14.35, 21.16], [6.65, 6.33, 21.86], [5.87, 12.2, 21.96], [6.66, 10.08, 22.62], [9.02, 10.13, 22.67], [9.0, 13.92, 23.35], [6.65, 13.89, 23.39], [12.15, 11.81, 24.08], [9.79, 11.83, 24.1], [9.8, 15.6, 24.78], [5.87, 9.65, 24.79], [5.87, 13.45, 25.57], [6.66, 7.58, 25.6], [6.63, 11.3, 26.25], [8.99, 11.41, 26.28], [9.8, 9.31, 26.92], [9.02, 15.19, 26.95], [9.84, 13.11, 27.69], [5.88, 7.15, 27.82], [5.84, 10.84, 28.43], [9.77, 16.79, 28.52], [4.13, 9.5, 15.3]], "top_of_the_easiest_route_A": [[3.54, 4.11, 0.16], [2.74, 6.13, 0.96], [0.42, 6.31, 1.09], [0.44, 2.55, 1.24], [-0.37, 8.4, 1.69], [2.58, 3.0, 29.02], [0.3, 2.9, 29.39], [0.38, 6.83, 29.52], [2.65, 7.54, 29.79], [2.7, 9.84, 30.5], [12.96, 4.11, 0.16], [12.17, 6.13, 0.96], [9.85, 6.31, 1.09], [9.87, 2.55, 1.24], [9.06, 8.4, 1.69], [12.01, 3.0, 29.02], [9.72, 2.9, 29.39], [9.81, 6.83, 29.52], [12.08, 7.54, 29.79], [12.13, 9.84, 30.5], [9.82, 9.99, 0.16], [9.02, 12.01, 0.96], [6.7, 12.19, 1.09], [6.73, 8.43, 1.24], [5.92, 14.28, 1.69], [8.86, 8.88, 29.02], [6.58, 8.78, 29.39], [6.67, 12.71, 29.52], [8.94, 13.42, 29.79], [8.99, 15.72, 30.5], [3.51, 10.39, 2.04], [-0.45, 4.5, 2.21], [-0.32, 0.8, 2.73], [3.64, 6.7, 2.99], [2.76, 8.8, 3.61], [0.41, 8.83, 3.81], [0.41, 5.0, 4.37], [2.78, 5.06, 4.44], [0.43, 1.22, 4.99], [-0.37, 7.09, 5.15], [3.58, 9.23, 5.78], [-0.35, 3.3, 5.8], [2.78, 11.33, 6.5], [3.57, 5.46, 6.59], [2.78, 7.58, 7.26], [0.43, 7.53, 7.32], [0.43, 3.73, 7.98], [2.78, 3.75, 8.0], [-2.72, 5.84, 8.72], [-0.36, 5.82, 8.74], [-0.36, 2.05, 9.43], [3.58, 8.0, 9.42], [3.56, 4.17, 10.17], [2.78, 10.08, 10.21], [2.8, 6.3, 10.83], [0.44, 6.23, 10.92], [-0.39, 8.34, 11.52], [0.42, 2.46, 11.6], [-0.4, 4.54, 12.34], [3.56, 10.52, 12.43], [3.57, 6.78, 13.01], [-0.34, 0.86, 13.17], [0.44, 8.74, 13.65], [2.7, 8.87, 13.85], [2.72, 4.94, 14.18], [0.46, 4.18, 14.47], [0.44, 1.89, 15.18], [-0.4, 7.63, 15.5], [0.38, 5.59, 16.29], [2.7, 5.42, 16.42], [2.69, 9.26, 16.66], [3.5, 3.33, 17.01], [-0.36, 1.37, 17.4], [3.61, 7.19, 17.57], [3.46, 10.98, 18.14], [-0.5, 5.06, 18.35], [0.39, 2.97, 18.96], [2.74, 2.93, 19.14], [2.72, 6.78, 19.77], [0.36, 6.7, 19.8], [2.71, 10.55, 20.39], [3.52, 4.67, 20.5], [-0.42, 2.53, 21.13], [3.51, 8.47, 21.18], [0.37, 0.45, 21.89], [-0.42, 6.29, 21.96], [0.37, 4.18, 22.62], [2.73, 4.23, 22.67], [2.72, 8.03, 23.35], [0.36, 8.0, 23.37], [5.87, 5.92, 24.07], [3.51, 5.94, 24.1], [3.51, 9.71, 24.78], [-0.42, 3.76, 24.79], [-0.42, 7.56, 25.55], [0.38, 1.69, 25.6], [0.35, 5.42, 26.24], [2.71, 5.52, 26.27], [3.51, 3.42, 26.92], [2.74, 9.3, 26.95], [3.56, 7.22, 27.69], [-0.41, 1.27, 27.83], [-0.45, 4.96, 28.42], [3.48, 10.9, 28.52], [12.94, 10.39, 2.04], [8.98, 4.5, 2.21], [9.11, 0.8, 2.73], [13.07, 6.7, 2.99], [12.19, 8.8, 3.62], [9.84, 8.83, 3.81], [9.84, 5.0, 4.37], [12.21, 5.06, 4.44], [9.87, 1.22, 4.99], [9.06, 7.09, 5.15], [13.0, 9.23, 5.78], [9.08, 3.31, 5.8], [12.21, 11.32, 6.51], [13.0, 5.47, 6.6], [12.21, 7.58, 7.27], [9.86, 7.53, 7.32], [9.86, 3.74, 7.98], [12.22, 3.77, 8.02], [6.72, 5.84, 8.72], [9.08, 5.82, 8.75], [9.05, 2.06, 9.41], [13.0, 8.01, 9.44], [13.0, 4.21, 10.19], [12.21, 10.09, 10.24], [12.23, 6.34, 10.9], [9.87, 6.25, 10.93], [9.09, 8.36, 11.58], [9.83, 2.48, 11.57], [9.01, 4.55, 12.34], [13.0, 10.51, 12.47], [13.03, 6.81, 13.08], [9.12, 0.88, 13.15], [10.04, 8.8, 13.68], [12.32, 8.87, 14.05], [12.18, 4.95, 14.19], [9.91, 4.23, 14.46], [9.87, 1.92, 15.17], [9.17, 7.64, 15.5], [9.88, 5.6, 16.31], [12.19, 5.42, 16.44], [12.17, 9.22, 16.57], [12.93, 3.32, 17.05], [9.06, 1.37, 17.38], [13.03, 7.25, 17.55], [12.9, 10.96, 18.08], [8.94, 5.05, 18.34], [9.81, 2.95, 18.97], [12.15, 2.93, 19.17], [12.16, 6.76, 19.71], [9.8, 6.7, 19.79], [12.14, 10.54, 20.34], [12.94, 4.68, 20.5], [9.0, 2.52, 21.14], [12.93, 8.45, 21.15], [9.79, 0.43, 21.86], [9.01, 6.29, 21.95], [9.8, 4.18, 22.62], [12.15, 4.24, 22.67], [12.15, 8.03, 23.33], [9.79, 7.99, 23.37], [15.3, 5.93, 24.09], [12.93, 5.94, 24.1], [12.94, 9.71, 24.77], [9.01, 3.76, 24.79], [9.01, 7.56, 25.55], [9.81, 1.68, 25.59], [9.78, 5.42, 26.24], [12.13, 5.52, 26.27], [12.94, 3.42, 26.92], [12.17, 9.3, 26.94], [12.99, 7.22, 27.69], [9.02, 1.27, 27.82], [8.98, 4.96, 28.42], [12.91, 10.9, 28.51], [9.79, 16.27, 2.04], [5.84, 10.38, 2.2], [5.97, 6.68, 2.73], [9.93, 12.58, 2.99], [9.05, 14.68, 3.61], [6.7, 14.71, 3.81], [6.7, 10.87, 4.36], [9.07, 10.94, 4.44], [6.72, 7.1, 4.99], [5.92, 12.96, 5.14], [9.86, 15.11, 5.78], [5.94, 9.19, 5.8], [9.07, 17.2, 6.51], [9.86, 11.35, 6.6], [9.06, 13.46, 7.26], [6.71, 13.39, 7.3], [6.72, 9.61, 7.98], [9.08, 9.65, 8.02], [3.58, 11.73, 8.7], [5.94, 11.7, 8.75], [5.93, 7.93, 9.42], [9.84, 13.88, 9.43], [9.86, 10.09, 10.2], [9.06, 15.96, 10.24], [9.09, 12.23, 10.9], [6.73, 12.12, 10.93], [5.93, 14.22, 11.58], [6.73, 8.36, 11.58], [5.89, 10.42, 12.34], [9.82, 16.39, 12.47], [9.93, 12.74, 13.06], [5.98, 6.78, 13.15], [6.84, 14.65, 13.68], [9.13, 14.76, 14.06], [9.13, 10.89, 14.16], [6.9, 10.14, 14.4], [6.9, 7.86, 15.14], [5.9, 13.5, 15.48], [6.71, 11.47, 16.26], [9.03, 11.33, 16.41], [8.99, 15.08, 16.57], [9.84, 9.25, 17.03], [6.01, 7.18, 17.41], [9.87, 13.13, 17.55], [9.76, 16.77, 18.11], [5.79, 10.92, 18.31], [6.68, 8.83, 18.96], [9.03, 8.81, 19.14], [9.02, 12.64, 19.72], [6.65, 12.57, 19.77], [9.01, 16.4, 20.37], [9.8, 10.55, 20.5], [5.87, 8.41, 21.14], [9.78, 14.32, 21.16], [6.65, 6.31, 21.86], [5.87, 12.17, 21.94], [6.66, 10.06, 22.62], [9.01, 10.12, 22.67], [9.0, 13.9, 23.35], [6.65, 13.87, 23.36], [12.15, 11.8, 24.07], [9.79, 11.82, 24.1], [9.8, 15.59, 24.78], [5.87, 9.64, 24.79], [5.87, 13.44, 25.54], [6.66, 7.56, 25.59], [6.63, 11.3, 26.25], [8.99, 11.4, 26.28], [9.8, 9.3, 26.92], [9.02, 15.18, 26.95], [9.84, 13.1, 27.69], [5.88, 7.15, 27.82], [5.84, 10.84, 28.42], [9.77, 16.78, 28.51], [4.46, 7.89, 15.3]]}, "run_times": ["search for forms and paths on the learned potential PET-MAD (253 atoms): 10,570 s on 16 vCPUs (AMD EPYC).", "r²SCAN relaxations of forms, paths and saddles in the DFT code, 70 runs (217 to 253 atoms): 64 to 8,335 s each on 8 vCPUs (AMD EPYC, Intel Xeon).", "search for forms and paths on the learned potential PET-MAD, 30 runs (217 to 253 atoms): 3 to 7,803 s each on 8 vCPUs (AMD EPYC, Intel Xeon).", "r²SCAN single point, with a search for lower electronic states, in the DFT code, 12 runs (216 to 253 atoms): 12 to 44 s each on one H200.", "HSE06 stresses of the perfect crystal, for its lattice, in the DFT code (2 atoms): 7 s on 16 vCPUs (AMD EPYC).", "HSE06 single point, with a search for lower electronic states, in the DFT code, 7 runs (217 to 253 atoms): 22 to 42 s each on one H200.", "r²SCAN electronic permittivity of the perfect crystal (2 atoms): 3 s on 16 vCPUs (AMD EPYC).", "DD-PBE0 stresses of the perfect crystal, for its lattice, in the DFT code (2 atoms): 12 s on 16 vCPUs (AMD EPYC).", "DD-PBE0 single point, with a search for lower electronic states, in the DFT code, 7 runs (216 to 253 atoms): 24 to 50 s each on one H200.", "PBEsol stresses of the perfect crystal, for its lattice, in the DFT code (2 atoms): 3 s on 16 vCPUs (AMD EPYC).", "PBEsol single point, with a search for lower electronic states, in the DFT code, in which at least one calculation stopped for want of memory, 2 runs: 395 to 407 s each on 8 vCPUs (AMD EPYC, Intel Xeon).", "PBEsol single point, with a search for lower electronic states, in the DFT code, 2 runs (253 atoms): 14 to 17 s each on one H200.", "DD-PBE0 single point, with a search for lower electronic states, in the DFT code (252 atoms): 29 s on one H100.", "PBEsol single point, with a search for lower electronic states, in the DFT code, 6 runs (216 to 252 atoms): 172 to 265 s each on 8 vCPUs (AMD EPYC).", "r²SCAN band edges of the perfect crystal (2 atoms): 3 s on 16 vCPUs (AMD EPYC).", "HSE06 band edges of the perfect crystal (2 atoms): 5 s on 16 vCPUs (AMD EPYC).", "DD-PBE0 band edges of the perfect crystal (2 atoms): 5 s on 16 vCPUs (AMD EPYC).", "PBEsol band edges of the perfect crystal (2 atoms): 3 s on 16 vCPUs (AMD EPYC).", "HSE06 single point, with a search for lower electronic states, in the DFT code (216 atoms): 27 s on one H100."]}